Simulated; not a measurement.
{"subject": "a clean grain boundary", "material": "TaN (WC type)", "boundary": "Σ19 (32-50) twin boundary", "method": "Plane-wave PAW DFT in our DFT code, at 0 K, without vibrations or spin–orbit coupling. The cell is a periodic bicrystal of 84 atoms, with two equivalent boundaries about 12 Å apart. r²SCAN relaxed its atoms (to 0.01 eV/Å, from a shaken start in place of the program's test for saddles) and its third vector, with the other two held at r²SCAN's bulk lattice. The boundary's energy is the bicrystal's excess over the perfect crystal, on the same k-points in the plane. The work of separation is the energy to part one boundary into two faces in the same repeat, so it has no plastic work and no larger reconstruction. The faces are as the cut leaves them, and may keep part of the boundary. They may also be rough, or rebuild within that repeat as they relax. r²SCAN relaxed the faces on a coarser mesh, and their energy is on the bicrystal's. The values in PBEsol and RPBE are single points on r²SCAN's structures, scaled evenly to each method's own bulk volume. The bicrystal's mesh has 96 k-points, a Gaussian smearing of 0.15 eV is extrapolated to none, and the smooth cutoff's middle is 510 eV in r²SCAN, 480 eV in PBEsol and 480 eV in RPBE. The search for lower electronic states was on for these energies.", "search": "Potentials only proposed the structures. 1,512 trials, many with annealing, varied the grains' slide and the boundary's number of atoms, in repeats of up to 2 coincidence cells, at the crystal's own composition. Most ran on the learned potential NEP89, and the learned potential PET-MAD ranked the best. The first two searches, which were independent, ended on the same energy. r²SCAN relaxed 3 candidates, and this is the lowest that ended soundly, or the simplest within 0.003 J/m² plus 0.7% of it. The cut is the weaker in r²SCAN of the two weakest that the potential found in 683 trials, in the boundary's own repeat and a larger one. It tried flat and wavy cuts, and others from annealing which side each atom goes to, on a fitted count of broken bonds.", "lab_check": "Our energies of conducting compounds' boundaries have no lab check, as we found no usable measurement.", "our_tests": "These are of samples from all our crystals. Of 62 boundaries searched again, about three times as long and from other seeds, 4 fell by 3 to 5% in energy and no other by over 1%. In 30, grains 1.7 times as thick changed the energy by 1.3% on average (at most 6.5%), and the excess volume by 0.03 Å (10% of its mean). Relaxing 13 again, with no symmetry and the program's own tolerances and test for saddles, left 12 within 0.5%, while one grain of the other transformed. On six, VASP's r²SCAN was within 3% of our DFT code's in the work of separation, and in the energy within 4%, or 0.003 J/m² for a twin of 0.02.", "doubts": ["Its work of separation is an upper bound, as a larger repeat or a further search may find a weaker cut.", "Some of these results are doubtful; see the notes after them."], "geometry": {"relation": "The upper grain is the lower one turned by 180° about the boundary's normal.", "disorientation_deg": 46.8, "lower_grain's_directions": {"x": "[0001]", "y": "[7-810]"}, "r²SCAN_lattice_constants_A": [2.937, 2.937, 2.885], "in_series": ["twins by 180° on planes through [0001], at 13.2° (twice the plane's angle to (11-20))", "twins by 180° about the boundary's normal"]}, "boundary_energy_J_m2": {"r²SCAN": 2.168, "PBEsol": 2.167, "RPBE": 1.833}, "work_of_separation_J_m2": {"r²SCAN": 3.97, "PBEsol": 4.14, "RPBE": 2.98}, "agreement": "The methods agree on the sign of the boundary's energy, and span 15% of r²SCAN's value. The methods agree on the sign of the work of separation, and span 29% of r²SCAN's value.", "r²SCAN_plain_faces": {"about": "r²SCAN relaxed the perfect crystal's slab, 14 Å thick or more and in its smallest repeat, at the flat cut on this plane that the potential found weakest. Where the grains' planes differ, it's the mean of their two slabs. They weren't rebuilt, and here lie well above the faces that the boundary's own cut leaves. The work to those faces is the work of that cleaving less the boundary's energy.", "work_of_cleaving_the_perfect_crystal_J_m2": 6.66, "work_of_separation_to_those_faces_J_m2": 4.49}, "r²SCAN_form": {"about": "A bond joins unlike atoms within 2.78 Å, so any between like atoms go uncounted. An atom is disturbed if its nearest shells, of twelve or more atoms, lie, as a root mean square, over a tenth of the shortest bond from their places in either grain. A hole's radius is the distance from its middle to the nearest nucleus. Counts are for one boundary.", "excess_volume_A3_per_A2": 0.21, "repeat_in_coincidence_cells": 1, "repeat's_area_A2": 36.9, "the_boundary's_plane_is": "no mirror or glide plane", "disturbed_atoms_per_nm2": 54.2, "net_bonds_missing_per_nm2": 16.2, "bonds_cut_in_separation_per_nm2": 27.1, "shortest_distances_A": {"bicrystal": {"N–N": 2.65, "N–Ta": 2.1, "Ta–Ta": 2.73}, "bulk": {"N–N": 2.88, "N–Ta": 2.23, "Ta–Ta": 2.88}}, "roomiest_hole's_radius_A": {"bicrystal": 1.94, "bulk": 1.84}}, "r²SCAN_sites": {"about": "The 12 most disturbed of the boundary's unlike sites, and then the bulk's.", "columns": ["element", "height_over_the_boundary_A", "in_each_repeat", "bonds", "shortest_bond_A", "mean_bond_A", "voronoi_volume_A3"], "rows": [["Ta", 0.16, 1, 4, 2.12, 2.15, 11.8], ["N", 0.05, 1, 5, 2.15, 2.17, 10.3], ["N", -0.27, 1, 5, 2.12, 2.19, 12.1], ["Ta", 0.31, 1, 5, 2.1, 2.17, 12.2], ["N", 2.2, 1, 5, 2.1, 2.13, 10.4], ["N", -1.72, 1, 4, 2.13, 2.14, 12.2], ["Ta", -2.2, 1, 5, 2.2, 2.22, 11.4], ["N", 0.86, 1, 5, 2.1, 2.2, 11.0], ["Ta", -1.04, 1, 4, 2.2, 2.21, 12.9], ["Ta", 1.7, 1, 4, 2.21, 2.21, 13.5], ["Ta", -1.28, 1, 7, 2.16, 2.25, 10.1], ["Ta", 0.9, 1, 6, 2.1, 2.21, 10.4], ["Ta", "bulk", null, 6, 2.23, 2.23, 10.8], ["N", "bulk", null, 6, 2.23, 2.23, 10.8]]}, "r²SCAN_other_forms": [{"repeat_in_coincidence_cells": 1, "boundary_energy_J_m2": 2.237, "excess_volume_A3_per_A2": 0.18}, {"repeat_in_coincidence_cells": 1, "boundary_energy_J_m2": 2.402, "excess_volume_A3_per_A2": 0.2}], "r²SCAN_structure": {"about": "The relaxed bicrystal, in Cartesian Å. One boundary lies at z = 12.46, and the other at about 0.", "cell": [[2.885, 0.0, 0.0], [0.0, 12.8, 0.0], [0.0, 0.0, 24.917]], "atoms": ["N 2.16 5.98 0.05", "Ta 2.16 12.26 0.16", "Ta 0.72 4.41 0.31", "N 0.72 8.04 0.86", "Ta 2.16 9.57 0.90", "N 0.72 0.22 1.60", "Ta 2.16 1.88 1.70", "Ta 2.16 6.92 2.06", "N 0.72 5.32 2.20", "N 0.72 10.27 2.57", "Ta 2.16 11.95 2.88", "N 0.72 2.58 3.23", "Ta 2.16 4.28 3.34", "N 0.72 7.60 3.70", "Ta 2.16 9.26 3.91", "N 0.72 12.66 4.40", "Ta 2.16 1.57 4.58", "N 0.72 4.92 4.95", "Ta 2.16 6.60 5.11", "N 0.72 9.94 5.49", "Ta 2.16 11.63 5.71", "N 0.72 2.25 6.13", "Ta 2.16 3.93 6.33", "N 0.72 7.25 6.68", "Ta 2.16 8.92 6.85", "N 0.72 12.33 7.23", "Ta 2.16 1.24 7.46", "N 0.72 4.59 7.91", "Ta 2.16 6.26 8.09", "N 0.72 9.59 8.39", "Ta 2.16 11.27 8.54", "N 0.72 1.96 9.06", "Ta 2.16 3.65 9.35", "N 0.72 6.93 9.67", "Ta 2.16 8.59 9.78", "N 0.72 11.95 10.04", "Ta 2.16 0.81 10.26", "N 0.72 4.37 10.74", "Ta 2.16 5.92 11.17", "N 0.72 9.31 11.33", "Ta 2.16 10.97 11.42", "N 2.16 2.04 12.19", "N 0.72 6.82 12.51", "Ta 0.72 0.54 12.62", "Ta 2.16 8.39 12.77", "N 2.16 4.76 13.32", "Ta 0.72 3.23 13.36", "N 2.16 12.58 14.06", "Ta 0.72 10.92 14.16", "Ta 0.72 5.88 14.51", "N 2.16 7.48 14.66", "N 2.16 2.53 15.03", "Ta 0.72 0.85 15.33", "N 2.16 10.22 15.68", "Ta 0.72 8.52 15.80", "N 2.16 5.20 16.16", "Ta 0.72 3.54 16.37", "N 2.16 0.14 16.86", "Ta 0.72 11.23 17.04", "N 2.16 7.88 17.41", "Ta 0.72 6.20 17.57", "N 2.16 2.86 17.95", "Ta 0.72 1.17 18.16", "N 2.16 10.55 18.58", "Ta 0.72 8.87 18.79", "N 2.16 5.55 19.14", "Ta 0.72 3.88 19.31", "N 2.16 0.47 19.69", "Ta 0.72 11.56 19.92", "N 2.16 8.21 20.37", "Ta 0.72 6.54 20.54", "N 2.16 3.21 20.85", "Ta 0.72 1.53 21.00", "N 2.16 10.84 21.52", "Ta 0.72 9.15 21.81", "N 2.16 5.87 22.13", "Ta 0.72 4.21 22.24", "N 2.16 0.85 22.50", "Ta 0.72 11.99 22.72", "N 2.16 8.43 23.20", "Ta 0.72 6.88 23.63", "N 2.16 3.49 23.79", "Ta 0.72 1.83 23.88", "N 0.72 10.76 24.65"]}, "notes_on_the_results": {"doubts": ["Few or none of the search's random starts led straight to this form, so a lower one may well exist.", "On average its cut runs about 3 Å to one side of the boundary's plane, so one face may keep most or all of the boundary.", "In r²SCAN, PBEsol and RPBE the cleaved cell is spin-polarised."]}, "run_times": ["search for the boundary's low forms, on the learned potential NEP89 (in LAMMPS) and the learned potential PET-MAD, 2 runs: 862 to 957 s each on 16 vCPUs (AMD EPYC).", "r²SCAN relaxation of the bulk, in our DFT code (2 atoms): 33 s on 16 vCPUs (AMD EPYC).", "r²SCAN relaxation of one form of the boundary, with single points of it and of the perfect crystal, in our DFT code, 3 runs (80 to 84 atoms): 521 to 1,229 s each on 16 vCPUs (AMD EPYC, AMD EPYC 9755, Intel Xeon).", "r²SCAN single points of the bicrystal and the perfect crystal, in our DFT code, in which at least one calculation stopped for want of memory: 1,772 s on 16 vCPUs (Intel Xeon).", "r²SCAN single points of the bicrystal and the perfect crystal, in our DFT code (84 atoms): 2,083 s on 32 vCPUs (Intel Xeon).", "search for the weakest cut, on the learned potential PET-MAD, 2 runs (84 to 168 atoms): 88 to 113 s each on 16 vCPUs (AMD EPYC, Intel Xeon).", "r²SCAN relaxation and single point of the cleaved cell, in our DFT code, in which at least one calculation stopped for want of memory, 2 runs (84 atoms): 6,201 to 18,177 s each on 16 vCPUs (AMD EPYC, Intel Xeon).", "r²SCAN relaxation and single point of the cleaved cell, in our DFT code, 2 runs (84 atoms): 4,009 to 8,498 s each on 32 vCPUs (AMD EPYC, Intel Xeon).", "search for the weakest cut, by annealing on broken bonds and then on the learned potential PET-MAD, 2 runs (84 to 168 atoms): 171 to 271 s each on 16 vCPUs (AMD EPYC).", "r²SCAN relaxation and single point of the cleaved cell, in our DFT code, 3 runs (48 to 168 atoms): 184 to 435 s each on one H100.", "PBEsol relaxation of the bulk, in our DFT code (2 atoms): 27 s on 16 vCPUs (AMD EPYC).", "PBEsol single points of the bicrystal and the perfect crystal, in our DFT code (84 atoms): 28 s on one H100.", "PBEsol single point of the cleaved cell, in our DFT code (84 atoms): 48 s on one H100.", "RPBE relaxation of the bulk, in our DFT code (2 atoms): 26 s on 16 vCPUs (AMD EPYC).", "RPBE single points of the bicrystal and the perfect crystal, in our DFT code (84 atoms): 30 s on one H100.", "RPBE single point of the cleaved cell, in our DFT code (84 atoms): 38 s on one H100.", "r²SCAN single points of the bicrystal and the perfect crystal, in our DFT code, 2 runs (80 atoms): 49 to 53 s each on one H100.", "search for the perfect crystal's weakest flat cut, on the learned potential PET-MAD (48 atoms): 30 s on 8 vCPUs (Intel Xeon)."]}